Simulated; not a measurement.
{"series": "Reactions of Si(CH3)3(N(CH3)2) in the gas: insertion at Si–CH3", "what_changes": "the other molecule", "about": "These values are gathered from the members' own records, and the series may have further members that aren't given here. A pair of members is compared in the methods that have both. The methods disagree on it if two put it in opposite orders, each by more than any stated margin, and it's otherwise too close to tell if one is within that margin. Signs are counted likewise. A percentage is null where the mean size is within the margin. Agreement between methods doesn't show that they're right.", "quantities": [{"quantity": "the reaction's enthalpy at 298 K, in kJ/mol", "methods_and_checks": ["Single points in def2-TZVPD in PySCF, on ωB97X-D3(BJ) structures (or in a few cases ωB97X-V's) that the learned potential OrbMol-v2 proposed, with harmonic thermal terms. Each is one reaction of free molecules in the gas, which was listed by rule, and the pair may react faster in another way. Against measurements on small molecules, ωB97M-V missed three of our five marks. Its reaction enthalpies are off by 7 kJ/mol on average (8%) in 27 cases with no transition metal, which passed, and by 20 (24%) in 14 with one, which missed. Its 16 rates of abstraction are off threefold on average, which passed. Its 12 other rates are off twentyfold, and their changes between like cases by 106%, which missed. The worst are its only two of transition metals: Ti(NMe2)4 with NH3 is ten million times too slow, for no known reason, and Fe(CO)4 with H2, which changes spin, 20,000 times too fast. Its 20 activation energies are off by 7 kJ/mol (42%), which missed. In that order CCSD(T), which lacks that Ti case, is off by 6%, 16%, elevenfold, eightfold and 21%. Four more cases have no calculated rate. Nearly all the rates are of silanes and germanes, and none is of Mo, W, Ru, Rh or Ir, nor of an exchange between centres, a silylation, an addition to an oxo or a transfer of O."], "members": [{"member": "Si(CH3)3(N(CH3)2) + GeH2 → CH3GeH2Si(CH3)2N(CH3)CH3", "note": "Its own record has doubts.", "ωB97M-V": -141.6, "PW6B95-D3(BJ)": -149.1, "PBE0-D3(BJ)": -166.6, "r²SCAN-D4": -167.7}, {"member": "Si(CH3)3(N(CH3)2) + SiCl2 → CH3N(CH3)Si(CH3)2SiCl2CH3", "note": "Its own record has doubts.", "ωB97M-V": -143.5, "PW6B95-D3(BJ)": -155.2, "PBE0-D3(BJ)": -172.8, "r²SCAN-D4": -169.6}, {"member": "Si(CH3)3(N(CH3)2) + SiF2 → CH3N(CH3)Si(CH3)2SiF2CH3", "note": "Its own record has doubts.", "ωB97M-V": -117.0, "PW6B95-D3(BJ)": -133.4, "PBE0-D3(BJ)": -149.7, "r²SCAN-D4": -151.8}, {"member": "Si(CH3)3(N(CH3)2) + SiH2 → CH3N(CH3)Si(CH3)2SiH2CH3", "note": "Its own record has doubts.", "ωB97M-V": -203.7, "PW6B95-D3(BJ)": -220.1, "PBE0-D3(BJ)": -234.4, "r²SCAN-D4": -235.4}, {"member": "Si(CH3)3(N(CH3)2) + SiHCl → CH3N(CH3)Si(CH3)2SiHClCH3", "note": "Its own record has doubts.", "ωB97M-V": -177.8, "PW6B95-D3(BJ)": -191.7, "PBE0-D3(BJ)": -207.5, "r²SCAN-D4": -207.1}], "agreement": {"margin": 4.0, "all methods": {"on_each_member's_sign": {"agree": 5, "disagree": 0}, "on_each_pair's_order": {"agree": 9, "disagree": 0, "too_close_to_tell": 1}}, "PW6B95-D3(BJ) against ωB97M-V": {"on_each_member's_sign": {"agree": 5, "disagree": 0}, "on_each_pair's_order": {"agree": 9, "disagree": 0, "too_close_to_tell": 1}, "mean_difference": -13.2, "mean_absolute_difference_as_percent_of_the_mean_size": 8.4, "mean_absolute_difference_in_changes_between_members_as_percent_of_their_mean_size": 10.7}, "PBE0-D3(BJ) against ωB97M-V": {"on_each_member's_sign": {"agree": 5, "disagree": 0}, "on_each_pair's_order": {"agree": 9, "disagree": 0, "too_close_to_tell": 1}, "mean_difference": -29.5, "mean_absolute_difference_as_percent_of_the_mean_size": 18.8, "mean_absolute_difference_in_changes_between_members_as_percent_of_their_mean_size": 8.0}, "r²SCAN-D4 against ωB97M-V": {"on_each_member's_sign": {"agree": 5, "disagree": 0}, "on_each_pair's_order": {"agree": 9, "disagree": 0, "too_close_to_tell": 1}, "mean_difference": -29.6, "mean_absolute_difference_as_percent_of_the_mean_size": 18.9, "mean_absolute_difference_in_changes_between_members_as_percent_of_their_mean_size": 11.0}}}, {"quantity": "the enthalpy of the fastest path's highest saddle over the free reactants at 298 K, in kJ/mol", "methods_and_checks": ["Single points in def2-TZVPD in PySCF, on ωB97X-D3(BJ) structures (or in a few cases ωB97X-V's) that the learned potential OrbMol-v2 proposed, with harmonic thermal terms. Each is one reaction of free molecules in the gas, which was listed by rule, and the pair may react faster in another way. Against measurements on small molecules, ωB97M-V missed three of our five marks. Its reaction enthalpies are off by 7 kJ/mol on average (8%) in 27 cases with no transition metal, which passed, and by 20 (24%) in 14 with one, which missed. Its 16 rates of abstraction are off threefold on average, which passed. Its 12 other rates are off twentyfold, and their changes between like cases by 106%, which missed. The worst are its only two of transition metals: Ti(NMe2)4 with NH3 is ten million times too slow, for no known reason, and Fe(CO)4 with H2, which changes spin, 20,000 times too fast. Its 20 activation energies are off by 7 kJ/mol (42%), which missed. In that order CCSD(T), which lacks that Ti case, is off by 6%, 16%, elevenfold, eightfold and 21%. Four more cases have no calculated rate. Nearly all the rates are of silanes and germanes, and none is of Mo, W, Ru, Rh or Ir, nor of an exchange between centres, a silylation, an addition to an oxo or a transfer of O."], "members": [{"member": "Si(CH3)3(N(CH3)2) + GeH2 → CH3GeH2Si(CH3)2N(CH3)CH3", "note": "Its own record has doubts.", "ωB97M-V": 52.7, "PW6B95-D3(BJ)": 39.8, "PBE0-D3(BJ)": 31.0, "r²SCAN-D4": 24.4}, {"member": "Si(CH3)3(N(CH3)2) + SiCl2 → CH3N(CH3)Si(CH3)2SiCl2CH3", "note": "Its own record has doubts.", "ωB97M-V": 87.0, "PW6B95-D3(BJ)": 72.2, "PBE0-D3(BJ)": 62.8, "r²SCAN-D4": 63.1}, {"member": "Si(CH3)3(N(CH3)2) + SiF2 → CH3N(CH3)Si(CH3)2SiF2CH3", "note": "Its own record has doubts.", "ωB97M-V": 119.6, "PW6B95-D3(BJ)": 100.3, "PBE0-D3(BJ)": 91.8, "r²SCAN-D4": 85.2}, {"member": "Si(CH3)3(N(CH3)2) + SiH2 → CH3N(CH3)Si(CH3)2SiH2CH3", "note": "Its own record has doubts.", "ωB97M-V": 25.4, "PW6B95-D3(BJ)": 6.9, "PBE0-D3(BJ)": -0.7, "r²SCAN-D4": -4.0}, {"member": "Si(CH3)3(N(CH3)2) + SiHCl → CH3N(CH3)Si(CH3)2SiHClCH3", "note": "Its own record has doubts.", "ωB97M-V": 50.9, "PW6B95-D3(BJ)": 34.7, "PBE0-D3(BJ)": 26.0, "r²SCAN-D4": 24.1}], "agreement": {"margin": 4.0, "all methods": {"on_each_member's_sign": {"agree": 4, "disagree": 0, "too_close_to_tell": 1}, "on_each_pair's_order": {"agree": 9, "disagree": 0, "too_close_to_tell": 1}}, "PW6B95-D3(BJ) against ωB97M-V": {"on_each_member's_sign": {"agree": 5, "disagree": 0}, "on_each_pair's_order": {"agree": 9, "disagree": 0, "too_close_to_tell": 1}, "mean_difference": -16.3, "mean_absolute_difference_as_percent_of_the_mean_size": 24.3, "mean_absolute_difference_in_changes_between_members_as_percent_of_their_mean_size": 7.3}, "PBE0-D3(BJ) against ωB97M-V": {"on_each_member's_sign": {"agree": 4, "disagree": 0, "too_close_to_tell": 1}, "on_each_pair's_order": {"agree": 9, "disagree": 0, "too_close_to_tell": 1}, "mean_difference": -24.9, "mean_absolute_difference_as_percent_of_the_mean_size": 37.2, "mean_absolute_difference_in_changes_between_members_as_percent_of_their_mean_size": 6.3}, "r²SCAN-D4 against ωB97M-V": {"on_each_member's_sign": {"agree": 4, "disagree": 0, "too_close_to_tell": 1}, "on_each_pair's_order": {"agree": 9, "disagree": 0, "too_close_to_tell": 1}, "mean_difference": -28.6, "mean_absolute_difference_as_percent_of_the_mean_size": 42.6, "mean_absolute_difference_in_changes_between_members_as_percent_of_their_mean_size": 10.5}}}]}